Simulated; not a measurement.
{"property": "segregation of a dopant, solute or vacancy to a planar fault", "host": "InAs", "host_structure": "zinc-blende", "fault": "intrinsic stacking fault on (1 1 1)", "guest": "Bi on a site of As, neutral", "series": ["Guests on sites of As at the intrinsic stacking fault on (1 1 1) in zinc-blende InAs"], "definition": "A segregation energy is that of the cell with the guest at a site, less that with it at the reference, 13.7 Å from the fault's middle. A negative one means that the fault binds the guest. The record is for this charge alone, which needn't be the stable one.", "method": "r²SCAN in VASP 6.6.1, with plane waves and PAW, in a fixed periodic cell of 192 sites, in which the faults lie 28 Å apart and the guest 15.0 Å from its images. The learned potential PET-MAD, which knows no charge, relaxed 20 starts, with the guest or its neighbours pushed off each site. r²SCAN relaxed every atom, from each ideal site, shaken and without symmetry. It took the PAW files As, In and Bi_d, and our own optimiser moved the atoms. Any Bader charges are critic2's, on VASP's grid, and any moments are within the PAW spheres. The plane waves had a cutoff of 350 eV, with Gaussian smearing of 0.01 eV, and energies are taken to zero width. The k-mesh was 2×2×1, shifted off Γ. Each final structure was run with and without spin, unless it had closed shells and a gap of over 0.4 eV, and the lower state kept. HSE06 and PBEsol repeated the main sites as single points on r²SCAN's structures, at 350 and 350 eV. The structures were scaled by 0.999 for PBEsol, which brings the pure host to that functional's own volume. HSE06 began from r²SCAN's spin, at the one k-point (¼, ¼, ¼) and with a coarser grid for the orbitals, and its energies add r²SCAN's change from those to its own mesh and grid. There is no spin–orbit coupling, and no vibration or temperature. Neighbours are listed out to 3.24 Å, or to 1.22 times the nearest one's distance if that is more. The clean fault's and the perfect crystal's values are from smaller cells, with their own meshes and cutoffs.", "known_errors": "No segregation energy has been checked against a measurement. Wider or longer cells moved ten guests' energies by 0.003 eV (3%) on average, and at most by 0.019. A search with about three times the starts, and harder shakes, changed one of 32 cases drawn at random by over 0.01 eV: an interstitial H, by 0.08. None of those guests had a lone pair. Any checks and tests that are quoted were made in another program, our DFT code, on like cells. On 33 cases in semiconductors, the two programs' segregation energies differed on average by 0.005 eV (2%) in r²SCAN and 0.004 (2%) in HSE06, and at most by 0.04 of 1.5 eV.", "segregation_energy_on_the_site_nearest_the_fault's_middle_eV": {"r2SCAN": -0.007, "HSE06": -0.005, "PBEsol": -0.007}, "agreement": "Every method is within 0.01 of zero.", "sites": [{"height_ang": -0.44, "segregation_energy_eV": {"r2SCAN": -0.007, "HSE06": -0.005, "PBEsol": -0.007}, "r2SCAN": {"without_the_guest": {"stacking": "hexagonal", "neighbours_ang": "3 In at 2.656, 1 In at 2.663"}, "neighbours_ang": "3 In at 2.839, 1 In at 2.847", "move_off_the_site_ang": 0.01, "bader_charge_e": -0.4, "gap_on_a_mesh_that_misses_the_band_edges_eV": 1.22}}, {"height_ang": 3.11, "segregation_energy_eV": {"r2SCAN": -0.007, "HSE06": -0.005, "PBEsol": -0.005}, "r2SCAN": {"without_the_guest": {"stacking": "hexagonal", "neighbours_ang": "3 In at 2.654, 1 In at 2.662"}, "neighbours_ang": "3 In at 2.837, 1 In at 2.847", "move_off_the_site_ang": 0.01, "bader_charge_e": -0.4, "gap_on_a_mesh_that_misses_the_band_edges_eV": 1.23}}, {"height_ang": -3.99, "segregation_energy_eV": {"r2SCAN": 0.0}, "r2SCAN": {"without_the_guest": {"stacking": "cubic", "neighbours_ang": "4 In at 2.656"}, "neighbours_ang": "4 In at 2.839", "move_off_the_site_ang": 0.01, "bader_charge_e": -0.4, "gap_on_a_mesh_that_misses_the_band_edges_eV": 1.23}}, {"height_ang": -11.07, "segregation_energy_eV": {"r2SCAN": 0.0}, "r2SCAN": {"without_the_guest": {"stacking": "cubic", "neighbours_ang": "4 In at 2.654"}, "neighbours_ang": "4 In at 2.837", "move_off_the_site_ang": 0.0, "bader_charge_e": -0.4, "gap_on_a_mesh_that_misses_the_band_edges_eV": 1.27}}, {"height_ang": 13.72, "role": "the reference", "stands_at_eV": 0.0, "r2SCAN": {"without_the_guest": {"stacking": "cubic", "neighbours_ang": "4 In at 2.654"}, "neighbours_ang": "3 In at 2.836, 1 In at 2.841", "move_off_the_site_ang": 0.01, "bader_charge_e": -0.4, "gap_on_a_mesh_that_misses_the_band_edges_eV": 1.28}}], "change_in_the_fault's_energy_for_each_percent_of_those_sites_mJ_per_m2": {"about": "It's an estimate for dilute guests spread at random, with no segregation. One part sums the energies on the 3 atomic planes of As nearest the fault, and is uncertain by about 0.1, from the reference alone. The other is from the fault's own stress, as each per cent changes the lattice by +0.095%, taken as alike along all axes.", "r2SCAN": 0.2, "its_parts": {"from_the_sites": -0.1, "from_the_lattice": 0.3}}, "relaxation_volume_at_the_reference_from_the_cell's_pressure_r2SCAN_ang3": 16.5, "clean_fault_r2SCAN": {"energy_mJ_per_m2": 27.8, "expansion_along_the_normal_ang": 0.015, "volume_for_each_site_ang3": 28.82}, "perfect_crystal_r2SCAN": {"space_group": "F-43m (216)", "unstrained_cell_to_which_the_indices_refer": {"a_ang": 6.131, "b_ang": 6.131, "c_ang": 6.131, "alpha": 90.0, "beta": 90.0, "gamma": 90.0}, "bulk_modulus_at_fixed_shape_and_sites_GPa": 59, "unstrained_gap_on_its_own_denser_mesh_eV": 0.04}, "structures_r2SCAN": {"about": "The atoms are those nearest the guest, in Å from it, with z along the fault's normal.", "cell_ang": [[13.006, -7.509, 0.0], [0.0, 15.018, 0.0], [0.0, 0.0, 28.333]], "at_a_height_of_-0.44_ang": ["Bi 0.000 0.000 0.000", "In 2.313 1.338 0.957", "In -0.001 -2.673 0.959", "In -2.315 1.338 0.957", "In 0.002 0.004 -2.847", "As 2.191 -3.799 0.007", "As -2.192 -3.800 0.007", "As 4.388 0.005 0.007", "As -4.389 0.005 0.007", "As 2.196 3.802 0.007", "As -2.196 3.801 0.007", "As 0.001 -2.533 -3.596", "As -2.196 1.271 -3.596", "As 2.198 1.271 -3.596", "As 0.000 -2.533 3.606", "As 2.196 1.270 3.605", "As -2.195 1.271 3.605", "In 0.001 0.003 4.411"], "at_the_reference": ["Bi 0.000 0.000 0.000", "In -2.314 -1.339 0.946", "In 0.006 2.673 0.946", "In 2.318 -1.335 0.945", "In 0.007 0.001 -2.841", "As -4.384 -0.001 -0.003", "As -2.188 3.799 -0.003", "As -2.190 -3.800 -0.004", "As 2.198 3.799 -0.004", "As 2.198 -3.798 -0.004", "As -2.191 -1.268 3.587", "As 4.391 -0.001 -0.004", "As 0.005 2.536 3.588", "As -2.191 1.268 -3.590", "As 2.201 -1.268 3.587", "As 0.005 -2.536 -3.589", "As 2.203 1.269 -3.590"]}, "run_times": ["r²SCAN relaxation of the perfect crystal, in VASP (2 atoms): 139 s on 16 vCPUs (AMD EPYC).", "r²SCAN relaxation of a fault, with single points of it and of the perfect crystal, in VASP (16 atoms): 176 s on 32 vCPUs (AMD EPYC).", "a search of a guest's sites and forms on the learned potential PET-MAD (192 atoms): 95 s on 16 vCPUs (AMD EPYC).", "r²SCAN runs of the wide cell without a guest, in VASP, 2 runs (192 atoms): 929 to 2,440 s each on 32 vCPUs (AMD EPYC).", "r²SCAN relaxation and single point of a guest at one site, in VASP, 5 runs (192 atoms): 1,874 to 2,515 s each on 32 vCPUs (AMD EPYC, Intel Xeon).", "HSE06 single points on r²SCAN's structures, in VASP, 3 runs (192 atoms): 3,150 to 4,206 s each on 32 vCPUs (AMD EPYC).", "PBEsol search for the perfect crystal's volume, in VASP (2 atoms): 15 s on 16 vCPUs (AMD EPYC).", "PBEsol single points on r²SCAN's structures, in VASP, 3 runs (192 atoms): 304 to 671 s each on 32 vCPUs (AMD EPYC)."]}